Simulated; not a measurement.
{"formula": "Cm2SeCl4", "space_group": "C2/c", "property": "orbital make-up of the electronic states", "method": {"name": "r²SCAN+rVV10, with Löwdin's projections of the states", "program": "our DFT code", "known_error": "In our tests on 61 crystals, our DFT code and VASP agreed within 0.05 eV on a centre and 1 point on a share nine times in ten, but another choice of orbitals often changes a share by 10 to 60% of itself, and typically moves a centre by 0.1 eV, or by 0.3 for an early metal's d and 0.7 for a metal's p."}, "notes": ["Our DFT code projects the states on free atoms' orbitals, made orthogonal by Löwdin's method, and our own script averages over energy, so counts and shares are approximate.", "A shell's centre is the mean energy of the middle 80% of its filled states, over all its element's atoms, and its marks are the means around their 10% and 90% points. Its count includes its share of the bonds, so a formally empty shell has one too.", "Energies are from the valence-band top, and states are counted down to −12 eV, or −17 for Cm 6d, Se 4p and Cl 3p. A shell may have gaps between its marks, so its centre is a mean and needn't be a level. Weight in a distant band can pull a mark far out, and the centre too.", "In reality the 5f states of Cm are much changed by spin–orbit coupling and by correlation, which are left out, so their figures are only a rough guide.", "The shares of the highest filled and the lowest empty state are means over any states that are degenerate with them. Those within 0.3 eV can differ, since a flatter band nearby can outweigh that state.", "The rest of the states lies in shells that aren't named, such as most elements' outer s, or in no orbital, as between the atoms. Most metals' empty p shells aren't projected on, so their neighbours' counts and shares take in part of that weight.", "The d shell of Cm is wide enough to take in part of the neighbours' states, so its weight in the filled states can be too high.", "These states are calculated without spin–orbit coupling, which would split Se 4p.", "The remaining notes are on the crystal's structure and ground state.", "Nearly all the compounds of Cm from which the hull is built are copies of like elements' compounds, so a missing competing phase is likelier than usual.", "The gap of a halide in r²SCAN+rVV10 is typically 25 to 35% too narrow, by our tests.", "With spin–orbit coupling a gap in r²SCAN+rVV10 is usually too narrow, so it needn't be nearer the real one than the gap without.", "r²SCAN+rVV10 can choose the wrong magnetic order, or give one to a crystal that really has none."], "values": {"filled_shells": {"Cm 6d": {"electrons_per_atom": 1.7, "centre_eV": null, "lower_mark_eV": null, "upper_mark_eV": -0.7}, "Cm 5f": {"electrons_per_atom": 7.1, "centre_eV": -2.38, "lower_mark_eV": -3.1, "upper_mark_eV": -1.8}, "Se 4p": {"electrons_per_atom": 4.6, "centre_eV": -1.09, "lower_mark_eV": -3.3, "upper_mark_eV": -0.2}, "Cl 3p": {"electrons_per_atom": 5.4, "centre_eV": -2.95, "lower_mark_eV": -4.2, "upper_mark_eV": -1.5}}, "shares_within_0.3_eV_of_the_valence_band_top_percent": {"Se 4p": 64, "Cl 3p": 16, "Cm 6d": 9, "Cm 5f": 8, "the rest": 3}, "shares_within_0.3_eV_of_the_conduction_band_bottom_percent": {"Cm 5f": 95, "Cm 6d": 2, "Cl 3p": 1, "the rest": 2}, "shares_of_the_highest_filled_state_percent": {"Se 4p": 66, "Cm 6d": 13, "Cl 3p": 11, "Cm 5f": 9, "the rest": 2}, "shares_of_the_lowest_empty_state_percent": {"Cm 5f": 96, "Cm 6d": 2, "the rest": 2}}, "structure": {"cell": {"a": 15.493, "b": 6.435, "c": 7.124, "beta": 97.36}, "sites": [["Cm", "8f", 0.1116, 0.2116, 0.0822], ["Se", "4e", 0, 0.9241, 0.25], ["Cl", "8f", 0.0892, 0.3993, 0.4208], ["Cl", "8f", 0.2218, 0.0739, 0.8245]], "relaxed_in": "r²SCAN+rVV10", "starting_structure": "a guess, made by putting other elements into another crystal's structure, with its cell estimated from like compounds, by learned potentials and a fit to DFT's volumes"}, "ground_state": {"method": "r²SCAN+rVV10", "program": "our DFT code", "energy_above_hull_meV_per_atom": 19, "magnetic_order": "antiferromagnetic"}, "notes_on_the_results": {"notes": ["Part of Cm 6d lies far down, among the s bands, which pull its lower mark down to −14.4 eV, and can pull its centre too, which comes out at −4.51 eV, so neither is given as a value."]}, "run_times": {"this_property": ["Our DFT code, r²SCAN+rVV10 single point with density of states (14 atoms, 100 k-points, 800-point k-mesh for the density of states, spin-polarised): 4.1 min on 16 vCPUs (Intel Xeon)."]}}